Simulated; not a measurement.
{"property": "nucleation of a metal on a surface: a small cluster, flat against heaped", "metal": "Pd", "atoms": 3, "substrate": "monolayer MoS₂", "series": ["Pd clusters on monolayer MoS₂, by the number of atoms", "Clusters of 3 atoms on monolayer MoS₂, by the metal", "Clusters of 3 Pd atoms, by the substrate"], "slab": "It's one free-standing layer. Its cell has 48 atoms.", "method": "Plane-wave PAW DFT, with a dipole correction, a 2×2 k-mesh and 0.03 eV of Gaussian smearing, from which the energies are extrapolated to none. r²SCAN+rVV10 (cutoff 450 eV) chose the structures. PBEsol (420 eV) and rev-vdW-DF2 (420 eV) relaxed those again wherever they give a value, with no wider search. Each of these has its own lattice constant. In the DFT code each final energy had a search for lower electronic states with collinear spins, which doesn't try every magnetic order. There is no spin–orbit, zero-point or thermal term, and no vibrations were calculated. The free atom is in each method's lowest state, which needn't be the real atom's.", "search": "The learned potentials PET-MAD-S v1.6.0 and PET-OMat-S v1.0.0 (with D3) and a third one relaxed 370 random, grown and altered starts, and any that split or came within 4.3 Å of its periodic image was dropped. r²SCAN+rVV10 at 450 eV on a 1×1 k-mesh shifted off Γ began to relax 13 of their low structures, and went on with 6, of which 3 had the full settings. A potential also chose some of the relaxations' steps, but every structure here ends on DFT's own forces (at most 0.06 eV/Å, or 0.08 in the other relaxed methods).", "definitions": "A cluster is heaped if an atom sits on top of others, or stands over 1.2 Å above one and clearly further from the slab, so an upright one counts. Any other is called flat, and can be tilted, puckered or even three-dimensional. Either may be a saddle. One under which a bond of the slab has parted counts apart, as reacted. Reactions, alloying and defects weren't searched for. But for their difference, the energies are of the lower of flat and heaped, and a positive binding is a gain.", "known_errors": "This method missed our own marks against measurements. In r²SCAN+rVV10, dimers' binding on metals had a median error of 47% (0.09 eV; always guessing the measured median gives 34%), too strong in 6 of 14, with the right sign in 10 of 11 changes over 0.1 eV. Lone atoms' binding, nearly all on metals, had a median error of 26% (0.53 eV; always guessing the measured median gives 15%), too strong in 21 of 26, with the right sign in 48 of 62 changes over 0.1 eV. Whether the flat cluster of six is the lower gave the observed wetting in 50 of 59 pairs, and wrongly said 'wets' in 9 and 'does not wet' in 0, while guessing that metals alone are wetted gets 50. No nitride, silica or passivated face was among these. A search of twice the effort from another seed, on 25 random pairs of this sort, ended over 0.1 eV lower for 8 of 129 structures and as much higher for 1 (by at most 1.2 eV, or 11% of that one's binding against free atoms). It found 6 forms that the first hadn't, and missed 3. With a denser mesh (and a metal one layer thicker) or a wider sheet, the binding per atom of 12 clusters of four against free atoms moved by at most 0.09 eV (2%). Heaped less flat moved by at most 0.11 eV (10% of its mean size), but for one case whose new search missed the lowest heap, by 2.0 eV.", "doubts": ["Bulk Pd is magnetic in r²SCAN+rVV10, which the real metal isn't.", "Some of these results are doubtful; see the notes after them."], "energies_eV": {"heaped less flat, for the whole cluster (positive if flat is lower)": {"r²SCAN+rVV10": 1.46, "PBEsol": 1.68, "rev-vdW-DF2": 1.3}, "binding per atom, against lone adatoms": {"r²SCAN+rVV10": 0.18, "PBEsol": 0.16, "rev-vdW-DF2": 0.16}, "binding of the last atom, against a lone adatom": {"r²SCAN+rVV10": 0.39, "PBEsol": 0.36, "rev-vdW-DF2": 0.36}, "energy per atom over the bulk metal": {"r²SCAN+rVV10": 1.62, "PBEsol": 1.5, "rev-vdW-DF2": 1.52}, "binding per atom, against free atoms": {"r²SCAN+rVV10": 2.82, "PBEsol": 2.95, "rev-vdW-DF2": 2.5}}, "agreement_on_the_sign": {"heaped less flat, for the whole cluster (positive if flat is lower)": "all 3 methods agree", "binding per atom, against lone adatoms": "all 3 methods agree"}, "structures_in_r²SCAN+rVV10": {"surface_cell_ang": [[12.69, 0.0], [6.34, 10.99]], "flat": {"shape": "planar", "raised_atoms": 0, "distances_between_neighbours_ang": [2.88, 2.88, 2.88], "each_atom's_nearest_in_the_slab_ang": ["S 2.25, S 2.44, S 2.44", "S 2.25, S 2.44, S 2.44", "S 2.25, S 2.44, S 2.44"], "heights_over_the_clean_slab's_highest_atom_but_H_ang": [1.46, 1.46, 1.46], "largest_move_of_a_slab_atom_but_H_ang": 0.07, "bader_charge_e": 0.42, "atoms'_Hirshfeld_moments_muB": [0.0, 0.0, 0.0], "moment_of_the_cell_muB": 0.0, "highest_filled_and_lowest_empty_level_on_the_mesh_from_the_vacuum_eV": [-5.22, -3.88], "binding_within_the_cluster_lifted_off_and_frozen_eV": 3.21, "binding_of_that_frozen_cluster_to_the_slab_eV": 5.24, "distance_to_its_periodic_image_ang": 9.8, "atoms_from_its_middle_ang": ["Pd 0.00 1.66 0.00", "Pd -1.44 -0.83 0.00", "Pd 1.44 -0.83 0.00"], "nearest_slab_atoms_ang": ["S 0.00 0.00 -1.52", "S -3.23 0.02 -1.43", "S -1.63 2.78 -1.43", "S -1.59 -2.81 -1.43", "S 1.63 2.78 -1.43", "S 1.60 -2.81 -1.43", "S 3.23 0.02 -1.43", "Mo -1.62 -0.93 -3.02", "Mo 0.00 1.87 -3.02", "Mo 1.62 -0.93 -3.02"]}, "heaped": {"shape": "planar", "raised_atoms": 1, "distances_between_neighbours_ang": [2.51, 2.62, 2.66], "each_atom's_nearest_in_the_slab_ang": ["S 4.05", "S 2.30", "S 2.32, S 2.34, S 2.39"], "heights_over_the_clean_slab's_highest_atom_but_H_ang": [3.85, 2.07, 1.38], "largest_move_of_a_slab_atom_but_H_ang": 0.12, "bader_charge_e": 0.25, "atoms'_Hirshfeld_moments_muB": [0.8, 0.6, 0.3], "moment_of_the_cell_muB": 2.0, "highest_filled_and_lowest_empty_level_on_the_mesh_from_the_vacuum_eV": [-4.97, -4.49], "binding_within_the_cluster_lifted_off_and_frozen_eV": 4.1, "binding_of_that_frozen_cluster_to_the_slab_eV": 2.89, "distance_to_its_periodic_image_ang": 10.5, "atoms_from_its_middle_ang": ["Pd 0.36 0.00 1.42", "Pd -1.26 -0.69 -0.36", "Pd 0.90 0.69 -1.05"], "nearest_slab_atoms_ang": ["S -2.17 -1.08 -2.44", "S 0.99 -1.20 -2.40", "S -0.70 1.73 -2.40", "S 2.63 1.70 -2.37", "Mo 0.98 0.74 -3.93"]}}, "lone_adatom": {"binding_against_the_free_atom_eV": {"r²SCAN+rVV10": 2.64, "PBEsol": 2.78, "rev-vdW-DF2": 2.34}, "in_r²SCAN+rVV10": {"each_atom's_nearest_in_the_slab_ang": ["S 2.32, S 2.32, S 2.32"], "heights_over_the_clean_slab's_highest_atom_but_H_ang": [1.32], "largest_move_of_a_slab_atom_but_H_ang": 0.13, "bader_charge_e": 0.22, "atoms'_Hirshfeld_moments_muB": [0.0], "moment_of_the_cell_muB": 0.0, "highest_filled_and_lowest_empty_level_on_the_mesh_from_the_vacuum_eV": [-5.69, -3.92]}}, "free_atom's_unpaired_electrons": {"r²SCAN+rVV10": 0.0, "PBEsol": 0.0, "rev-vdW-DF2": 0.0, "HSE06+D3(BJ)": 0.0}, "bulk_metal_cohesive_energy_eV": {"r²SCAN+rVV10": 4.44, "PBEsol": 4.44, "rev-vdW-DF2": 4.02}, "clean_slab_in_r²SCAN+rVV10": {"band_edges_from_the_vacuum_on_a_3x3_mesh_through_Gamma_eV": [-6.16, -4.39]}, "other_runs": "Those of the lone adatom, the clean slab and the other references are in this pair's record of two atoms, and each smaller cluster's in its own.", "notes_on_the_results": {"doubts": ["The program questioned the state or energy of the heaped cluster in PBEsol (reoriented_spins)."]}, "run_times": ["relaxations with a learned potential, and not DFT, 4 runs (51 atoms): 1 to 12 s each on one shared H100.", "search for a cluster's structures on the learned potential PET-MAD-S v1.6.0 (51 atoms): 153 s on 8 vCPUs (Intel Xeon).", "search for a cluster's structures on the learned potential PET-OMat-S v1.0.0 (51 atoms): 162 s on 8 vCPUs (Intel Xeon).", "r²SCAN+rVV10 points of a first look at a cluster, in the DFT code, 6 runs (51 atoms): 92 to 166 s each on 8 vCPUs (AMD EPYC, Intel Xeon).", "r²SCAN+rVV10 points of a first look at a cluster (first steps chosen on PET-MAD-S v1.6.0, corrected to them), in the DFT code, 6 runs (51 atoms): 73 to 210 s each on 8 vCPUs (AMD EPYC, Intel Xeon).", "r²SCAN+rVV10 points of a first look at a cluster (first steps chosen on PET-OMat-S v1.0.0, corrected to them), in the DFT code (51 atoms): 109 s on 8 vCPUs (Intel Xeon).", "r²SCAN+rVV10 points that relax a cluster (first steps chosen on PET-MAD-S v1.6.0, corrected to them), in the DFT code, 2 runs (51 atoms): 117 to 137 s each on 8 vCPUs (Intel Xeon).", "r²SCAN+rVV10 points that relax a cluster, in the DFT code, 4 runs (51 atoms): 49 to 162 s each on 8 vCPUs (AMD EPYC 9755, Intel Xeon).", "r²SCAN+rVV10 points that relax a cluster, with the search for lower states (first steps chosen on PET-MAD-S v1.6.0, corrected to them), in the DFT code, 2 runs (51 atoms): 216 to 279 s each on 16 vCPUs (AMD EPYC, Intel Xeon).", "r²SCAN+rVV10 points that relax a cluster, with the search for lower states, in the DFT code (51 atoms): 176 s on 16 vCPUs (AMD EPYC).", "PBEsol points that relax a cluster, with the search for lower states (first steps chosen on PET-MAD-S v1.6.0, corrected to them), in the DFT code (51 atoms): 69 s on 16 vCPUs (Intel Xeon).", "rev-vdW-DF2 points that relax a cluster, with the search for lower states (first steps chosen on PET-MAD-S v1.6.0, corrected to them), in the DFT code (51 atoms): 89 s on 16 vCPUs (AMD EPYC).", "r²SCAN+rVV10 single points of a cluster lifted off its slab, with the search for lower states, in the DFT code, 2 runs (3 atoms): 246 to 429 s each on 8 vCPUs (AMD EPYC 9755).", "PBEsol points that relax a cluster, with the search for lower states, in the DFT code (51 atoms): 91 s on 16 vCPUs (AMD EPYC).", "rev-vdW-DF2 points that relax a cluster, with the search for lower states, in the DFT code (51 atoms): 367 s on 16 vCPUs (Intel Xeon)."]}